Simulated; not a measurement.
{"formula": "V7Rh6", "space_group": "R-3m", "property": "magnetic ground state among collinear orders", "method": {"name": "r²SCAN", "program": "dft", "known_error": "On metals of V to Ni other than oxides and halides in our tests, it told rightly whether a magnet has a net moment or is an antiferromagnet in 82 of 96, made strong magnets' net moments 14% too large on average, and gave moments to 13 of 22 that have no magnetic order. Its competing phases and elements may have used any of our builds. Put on one zero, their energies agreed within 0.13 meV per atom in nine of ten, but about one magnetic run in fifty ended in another state."}, "notes": ["The moments are spins alone, and a site's is that within a sphere whose radius is about 0.4 of its atom's shortest bond.", "A label such as V1 counts that element's sites, in the structure's order.", "Plain r²SCAN's moments in the antiferromagnetic metals that we tested were about right where the measured ones are large, but 1 to 2 μB too high where those are about 2 μB or less. Plain r²SCAN also gives moments, small or large, to many metals that have no magnetic order.", "r²SCAN's large moments on V made several metals' volumes over 5% too large in our tests."], "caution": "Some of these results are doubtful; see the notes after them.", "structure": {"cell": {"a": 5.092, "c": 24.58}, "sites": [["V", "3a", 0, 0, 0], ["V", "6c", 0, 0, 0.1646], ["V", "6c", 0, 0, 0.3541], ["V", "6c", 0, 0, 0.4569], ["Rh", "18h", 0.1639, 0.8361, 0.7455]], "relaxed_in": "r²SCAN", "starting_structure": "a guess, made by putting other elements into a known structure and scaling its cell"}, "values": {"magnetic_order": "antiferromagnetic", "kind_of_order_is_decided_in_this_method": true, "net_moment_μB_per_formula_unit": 0.0, "site_moments_μB": {"V1": [0.32, -0.32], "V2": [0.69, -0.69], "V3": [1.71, -1.71], "V4": [0.27, -0.27]}, "list_of_orders": [{"order": "the ground state's order (spins opposed in 2/3 of the V2–V2 pairs at 2.94 Å and 2/3 of the V1–V3 pairs at 2.99 Å)", "energy_meV_per_magnetic_atom": -5.6}, {"order": "spins opposed in none of the V2–V2 pairs at 2.94 Å and all of the V1–V3 pairs at 2.99 Å", "energy_meV_per_magnetic_atom": 0}, {"order": "spins opposed in all of the V2–V2 pairs at 2.94 Å and all of the V1–V3 pairs at 2.99 Å", "energy_meV_per_magnetic_atom": 18.4}]}, "ground_state": {"method": "r²SCAN", "program": "dft", "energy_above_hull_meV_per_atom": 197}, "notes_on_the_results": {"notes": ["By their coarse meshes of k-points, the list's energies can be several meV off.", "Spins are opposed in 2/3 of the V2–V2 pairs at 2.94 Å and in 2/3 of the V3–V3 pairs at 3.11 Å. The spins form alternating (102) layers, 1.4 Å apart.", "This is the lowest state found from 49 collinear starts. The list's distances and energies, per magnetic atom, are from rougher runs with fewer k-points, on the structure relaxed from parallel spins. With the two compared states relaxed and with the full k-points, this state lies 7.8 meV per magnetic atom below the state that parallel spins led to. Some spins of a parallel start turned over by themselves, so there is no relaxed parallel state to compare with. The list leaves out further states, from +26 up. The atoms that count as magnetic here are 4/7 of the V.", "In its magnetic order, a distortion shifts atoms by up to 0.02 Å, which is averaged out in the structure that is given."]}}